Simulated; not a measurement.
{"formula": "Sr11P10", "space_group": "Immm", "property": "Bader charges", "method": {"name": "r²SCAN+rVV10, with Bader's analysis of the density", "program": "our DFT code", "known_error": "In our tests on over 100 crystals, our DFT code's and VASP's mean charges of an element differed by 0.01 e in the median, and by about 0.3 e at most, in perchlorates, where our DFT code's match a calculation with all the electrons."}, "notes": ["Sites are numbered by element in the order of the structure's list, and are given only where an element's atoms differ by 0.05 e or more.", "A Bader charge is not an oxidation state: in a salt it's usually smaller, and in an alloy it also counts how the atoms share the space.", "Our own script averages the atoms' charges, and gives any maximum of the density on a bond between two like atoms of a non-metal or metalloid to those atoms."], "caution": "The crystal's structure or ground state is in some doubt; see the notes after the results.", "values": {"mean_charges_e": {"Sr": 1.38, "P": -1.52}, "charges_of_unlike_sites_e": {"P1": -1.42, "P2": -2.0, "P3": -2.07, "P4": -1.98, "P5": -1.03, "P6": -1.41}, "mean_basin_volumes_Å3": {"Sr": 19.8, "P": 33.6}}, "structure": {"cell": {"a": 11.022, "b": 11.552, "c": 17.386}, "sites": [["Sr", "4i", 0, 0, 0.3534], ["Sr", "8l", 0, 0.2529, 0.1858], ["Sr", "8l", 0, 0.3197, 0.3885], ["Sr", "8m", 0.2501, 0, 0.1967], ["Sr", "8m", 0.3257, 0, 0.4001], ["Sr", "8n", 0.1772, 0.1655, 0], ["P", "4e", 0.3968, 0, 0], ["P", "4g", 0, 0.3468, 0], ["P", "4i", 0, 0, 0.1152], ["P", "4j", 0.5, 0, 0.2557], ["P", "8n", 0.4019, 0.3714, 0], ["P", "16o", 0.2156, 0.2155, 0.3077]], "relaxed_in": "r²SCAN+rVV10", "starting_structure": "a guess, made by putting other elements into a known structure and scaling its cell"}, "ground_state": {"method": "r²SCAN+rVV10", "program": "our DFT code", "energy_above_hull_meV_per_atom": 29, "magnetic_order": "none"}, "notes_on_the_results": {"notes": ["The remaining notes are on the crystal's structure and ground state.", "In r²SCAN+rVV10, a gap as narrow as this crystal's is often half the real one, or less."]}, "run_times": {"this_property": ["Our DFT code, r²SCAN+rVV10 single point with Bader charges (42 atoms, 48 k-points): 77 s on 16 vCPUs (Intel Xeon)."]}}